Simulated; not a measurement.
{"film": "amorphous InGaZnO₄ (cooled at 3 K/ps)", "defect": "one F in place of an O", "series": "F atoms in place of O in amorphous InGaZnO₄ (cooled at 3 K/ps), from site to site", "method": "Plane-wave PAW DFT in our DFT code, at the one k-point (¼, ¼, ¼) and at the film's own fixed lattice. r²SCAN found the structures, with the middle of a smooth cutoff at 330 eV in the searches and then at 540 eV. HSE06, DD-PBE0 and HISS are single points at those structures, at 510 eV. DD-PBE0 has 1/ε∞ = 0.275 of exact exchange, by the film's calculated ε∞, and HISS is a double range-separated hybrid. An even number of electrons was relaxed without spin, and then tested for a lower magnetic state in r²SCAN, but not in the hybrids. \"HSE06, relaxed\" is no single point, but has each structure converged again in HSE06. At each charge DFT relaxed starting structures about the site. Where a first round of those gave a form of the wanted sort, with an even number of electrons, a learned potential proposed more. The lowest form of that sort was taken, which needn't be the lowest in the cell. Where hops were searched, it then settled, step by step, into any lower minimum that it reaches with its charge kept, either over less than 0.2 eV or, if that minimum is no hop away, by a way no higher than its lowest hop. The film wasn't annealed about it. At +1 it's the ion F⁻ at the chosen O's site, or within 2.5 Å of it. At −1, r²SCAN searched for a form that traps two further electrons on metals, of which one lies within 4.2 Å of that site or of the ion. Where there is none, or the level (+1/−1) lies over the conduction edge, it's a shallow donor as far as this search shows, and any such trap is at most metastable. Its starts had the ion at or beside its site, so that form and level are for an ion that has had no time to diffuse away. Parting into a neutral vacancy and a distant ion is often lower, and is estimated apart, where both were calculated. That adds the vacancy's formation energy to that of the added ion that is its cell's lowest in r²SCAN, with no interaction or barrier. Charge 0 wasn't searched, since all three traps of one electron that we tested gave it to the band in a larger cell. A hop moves the defect by over 1.5 Å, or changes which anions are bonded to each other. It keeps its charge all the way, and in r²SCAN has a barrier back of at least 0.15 eV. Ways on which the charge leaves for a band weren't aimed at, and don't count. A move of under 2.5 Å counts only if the ion both loses a metal and gains one. Changing places with an O was hardly searched. A hop may only cross the void that it's in, and leaving that can take several times as much, so the lowest doesn't show how mobile it is. Its hops were aimed at places between the film's atoms. Most leave its own site vacant, though an O may move in. Those by way of a second vacancy, which may be far lower, weren't searched. A hop's barrier is r²SCAN's highest saddle over the start, with no zero-point energy or correction for images. Where it has several, those within 0.1 eV of that one were tested too, and some lower ones, as where its prefactor is large. Its rate adds the waiting time over any of them that lengthens the wait by a quarter or more in some method. An untested one may still be the slowest. A rate is along that one way, and counts no time in any minimum but the start. A hop's end may fall further. A single hop may be undone, so these aren't the activation energies of diffusion. Climbing-image nudged elastic bands (NEBs) ran towards the likeliest neighbouring minima. A saddle was sought at each hump, and any that converged was relaxed down both sides, until saddles, or NEBs with no hump, joined the two ends, or a few rounds had run. The lowest hops found are given, with each sort of end in turn. Rates are from harmonic transition-state theory with quantum modes and no thermal expansion, times Skodje and Truhlar's tunnelling factor for a parabolic barrier. A prefactor is one saddle's rate divided by exp(−barrier/kT), so it includes the zero-point energy, which the barrier leaves out. Every method's rate has r²SCAN's prefactor, in which any other mode within 15 cm⁻¹ of zero counts as 15. The modes are the whole cell's, at the lower cutoff. Structures and charges are r²SCAN's. A way that was still unjoined after a few rounds of NEBs was dropped, unless those put it under every joined hop, in which case more were run. In, Ga and Zn count as bonded to O, F or N within 2.65, 2.35 and 2.5 Å, and to Cl within 0.35 more. Two anions are bonded within 2.1 Å, or 2.3 with Cl. A metal's count of O leaves out an added O₂. Its bond to O is broken or made if it passes that length by 0.15 Å on both sides.", "film's_making": "The film is modelled by 8 cubic, periodic and stoichiometric cells of 168 atoms, with no surface and no hydrogen of their own. A learned potential cooled each from a melt, at 3 K/ps from 1,900 to 700 K, at no pressure. r²SCAN relaxed the cells to zero pressure, though a cube keeps a shear stress of about 1 GPa, and aged them: it put a vacancy (neutral, and +2) or a proton at each O, or a hydride beside each metal atom, relaxed, undid that and relaxed again, and kept any form that was over 0.04 eV lower with no O–O or metal–metal bond. A wider search can still find lower ones. A sputtered or ALD film isn't made so, and its structure may differ.", "known_errors": "At 14 sites of seven such defects in two compositions, r²SCAN's search was repeated with about twice the starts and paths. Two, of F and Cl in an O's place, found lower starts and hadn't ended. Of the others' 14 lowest barriers, eight stayed within 0.05 eV, and six fell, by 3 to 23%, so a lower hop is often missed. Converged again in cells four times as large, in r²SCAN at the lower cutoff, 13 barriers moved by 0.06 eV (root mean square; 4% of their mean), and one of them by about 20%. Another, which moves 26 atoms, didn't converge there. At the same structures, 94 r²SCAN barriers, none of them O₂'s, differed in VASP by 0.05 eV (root mean square; 4% of their mean), and the oxide ion's by 9%. Against the RPA at the same structures, 131 barriers of F, Cl, N₂ and the oxide ion differed by 8% in r²SCAN, 4% in HSE06, 5% in DD-PBE0 and 14% in HISS (root mean squares, over their mean of 1.3 eV). These defects' prefactors weren't tested, and nor was the harmonic approximation.", "lab_check": "We know of no measured barrier or rate that is surely this defect's, so these values are unchecked.", "cell": {"atoms": "In24 Ga24 Zn24 O96", "side_Å": 12.88, "film's_density_g/cm³": 5.88}, "site": "cell 5, site 91 (InGaZn), an O that was chosen at random, apart from its cell's others", "charges": [{"charge": "+1", "start": {"it_is": "a fluoride ion", "its_anions": [{"atom": "F", "its_metals_(and_how_many_O_each_has)": "Zn at 2.07 Å (3 O), In at 2.16 Å (4 O)", "Bader_charge_e": -0.79}]}, "search": "18 relaxations at neighbouring places, 24 NEBs and 25 saddles, some of which may be the same", "hops": [{"hop": "F moves to another place", "its_move_Å": 3.25, "its_metals": {"kept": "In", "lost": "Zn", "gained": "Ga"}, "from_its_site_at_the_start_and_the_end_Å": [0.6, 3.3], "an_O_ends_within_1_Å_of_where_it_was": true, "saddles_on_the_way": 3, "film's_change": {"furthest_move": "F by 3.25 Å", "move_over_0.5_Å": "1 F, 3 O, 2 In, 2 Zn and 1 Ga", "bonds_broken": "3 In–O, 1 Ga–O and 2 Zn–O", "bonds_made": "4 In–O and 2 Zn–O"}, "saddle": {"its_unstable_mode_moves_most": "F", "its_anions": [{"atom": "F", "its_metals_(and_how_many_O_each_has)": "Zn at 1.90 Å (3 O), In at 2.02 Å (4 O)", "Bader_charge_e": -0.77}], "atoms_within_3.5_Å_of_the_moving_F_xyz": "F 0.00 0.00 0.00; Zn 0.07 -0.67 1.78; In -0.79 -0.57 -1.77; O 2.10 0.78 -1.21; O -1.56 0.43 1.97; O 2.01 -0.19 1.94; O 0.88 -1.82 -2.04; Ga -0.76 2.05 1.88; O 0.55 2.77 0.81; O -2.80 -0.11 -1.16; In 2.40 1.74 0.66; Zn -3.17 -0.11 0.76; O -0.29 0.79 -3.24", "imaginary_wavenumber_cm⁻¹": 50}, "end": {"it_is": "a fluoride ion", "its_anions": [{"atom": "F", "its_metals_(and_how_many_O_each_has)": "Ga at 2.06 Å (4 O), In at 2.13 Å (4 O)", "Bader_charge_e": -0.79}]}, "end_over_the_start_eV": {"r²SCAN": 1.28, "HSE06": 1.29, "DD-PBE0": 1.28, "HISS": 1.22, "HSE06, relaxed": 1.3}, "barrier_eV": {"r²SCAN": 2.14, "HSE06": 2.06, "DD-PBE0": 2.02, "HISS": 1.87, "HSE06, relaxed": 2.08}, "barrier's_range_across_methods": {"eV": 0.27, "percent_of_their_mean": 13}, "zero-point_change_eV": 0.08, "rates": {"100 °C": {"prefactor_THz": 0.81, "log10_of_the_rate_per_second": {"r²SCAN": -17.0, "HSE06": -15.9, "DD-PBE0": -15.3, "HISS": -13.4, "HSE06, relaxed": -16.1}, "range_in_decades": 3.7}, "250 °C": {"prefactor_THz": 1.3, "log10_of_the_rate_per_second": {"r²SCAN": -8.5, "HSE06": -7.7, "DD-PBE0": -7.3, "HISS": -5.9, "HSE06, relaxed": -7.9}, "range_in_decades": 2.6}, "400 °C": {"prefactor_THz": 1.5, "log10_of_the_rate_per_second": {"r²SCAN": -3.9, "HSE06": -3.2, "DD-PBE0": -2.9, "HISS": -1.8, "HSE06, relaxed": -3.4}, "range_in_decades": 2.0}}}], "barriers_of_the_other_hops_that_were_found,_in_r²SCAN_at_the_lower_cutoff_eV": [2.32, 2.52, 2.57, 2.62, 3.02]}], "note_on_the_runs": "A run of rough relaxations has up to four, with the time of all and the steps of the longest.", "run_times": ["rough r²SCAN relaxations of a search, in our DFT code, 5 runs (168 atoms): 597 to 1,656 s each on 4 vCPUs (AMD EPYC, Intel Xeon).", "rough r²SCAN bands, with their saddles and descents, in our DFT code, 24 runs (168 atoms): 298 to 4,644 s each on 4 vCPUs (AMD EPYC, Intel Xeon).", "r²SCAN saddle search and single point, in our DFT code (168 atoms): 326 s on 8 vCPUs (AMD EPYC).", "single points in HSE06, DD-PBE0, HISS, with the search for lower states, in our DFT code, 2 runs (168 atoms): 42 to 48 s each on one H100.", "HSE06 saddle search and single point, in our DFT code (168 atoms): 47 s on one H100.", "r²SCAN relaxation and single point, in our DFT code (168 atoms): 219 s on 8 vCPUs (AMD EPYC).", "HSE06 relaxation and single point, in our DFT code (168 atoms): 28 s on one H100.", "the whole cell's rough r²SCAN force constants, by finite differences, in our DFT code, 2 runs (168 atoms): 207 to 229 s each on one H100."]}